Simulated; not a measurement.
{"material": "P6₃/mmc Tb(0001) on Fm-3m PbSe(100)", "family": "metals on semiconductors and insulators", "design": {"substrate": "PbSe", "film": "Tb", "fit": 1}, "method": "One abrupt interface between two stoichiometric slabs in vacuum, at 0 K, with the film strained to the substrate. Indices are on the axes of each space group's standard setting. Each crystal was relaxed beforehand in r²SCAN+rVV10 in VASP. The learned potential PET-MAD ranked its faces and endings, and with D3 chose the arrangement, and but for magnetic metals and some other magnets set the film's thinning and inner displacements and each slab's far face, which DFT holds as they are. r²SCAN+rVV10 in our DFT code (PAW, 480 eV, dipole correction) relaxed up to 6 Å on each side of the interface, and the same atoms of each slab alone, for up to three pairs of endings. The values are those of the pair with the highest work of separation less the cost of its two cuts, which is the potential's less what the bare slabs gain in DFT. Band edges are those of the unstrained bulk crystals in HSE06, plus any spin–orbit shift, lined up by the atoms' potentials in each slab's middle, and followed to the interface along any field there. The spin–orbit shifts of PbSe are HSE06's own, on that build. They're how far the whole zone's edges move, against the mean potential, when the coupling is turned on.", "check_against_measurements": {"summary": "The barriers were compared with published measurements on 249 pairs, whatever face was measured and with a pair's two barriers related by its measured gap, and were 0.45 eV off for electrons and 0.53 for holes (root mean square), with the largest misses on wide gaps. Their differences between two substrates under one metal beat predicting none, though for electrons only narrowly without the gaps of over 5 eV, but those between two metals on one substrate didn't: they were 0.44 eV off against 0.38, though 70% of those measured at 0.2 eV or more had the right sign. The works were compared with those of 62 pairs, mostly from liquid drops on ceramics or glass and then raised by 28% (the median by which the solid metals' calculated surface energies exceed their liquids' measured surface tensions), and were 0.76 J/m² too high on average, most of all on nitrides, SiC and diamond, and their differences were worse than predicting none (1.04 against 0.54 J/m²). The dipole is unchecked. Where two metals' barriers were calculated to differ by 0.65 eV or more, the measured difference was typically a third of that, so a ranking of metals is the calculation's, and may not hold in real contacts. The 25 electron barriers that were calculated at 0.6 eV or less, with 1.5 eV or more for holes, were 0.5 eV too low on average. About a fifth of the library was added after this comparison: most of its magnets, ordered alloys and semimetals, every crystal of over 24 atoms, and those with Pr, Nd or a noble gas. Eleven electron barriers with those metals, seven of them Cr's, were then 0.77 eV off, or 0.43 without Cr on BN, which was 2.2 eV too low. Three more were stopped unfinished.", "properties": {"electron barrier": {"bar": "missed, with an error in a change of substrate of 0.63 eV, against a bar of 0.40 and 1.31 for predicting no change", "least_change_taken_as_resolved": "0.65 eV"}, "hole barrier": {"bar": "missed, with an error in a change of substrate of 0.80 eV, against a bar of 0.40 and 1.71 for predicting no change", "least_change_taken_as_resolved": "0.8 eV"}}, "failed": {"a barrier's change between two metals on one substrate": "an error of 0.44 eV, against a bar of 0.40 and 0.38 for predicting no change", "work of separation": "an error in a change of 1.04 J/m², against a bar of 0.45 and 0.54 for predicting no change"}}, "known_limit": "Against measurements of liquid metals on crystals with a gap, this method's works of separation did worse than predicting no change. They are those of ideal, clean faces, and can be many times the measured ones, above all on diamond, SiC and nitrides. Where our DFT code holds a lanthanide's 4f shell in the core, it uses pslibrary's PAW files with an added f projector. That projector was set by agreement with VASP, so a repeat in VASP isn't wholly independent. Our DFT code often warns that a k-mesh, which is shifted off Γ, lacks the crystal's symmetry. For 107 bulk crystals with that warning, the HSE06 gaps were within 0.1 eV of VASP's. Its effect on the slabs is untested.", "warnings": ["The 4f electrons of Tb are held in the core, as for a trivalent atom, by pslibrary's PAW files with an added f projector that was set by agreement with VASP.", "Nothing tests how far the two crystals would react in time, or whether this interface could be grown. Other faces, endings or oxygen contents can give very different values."], "caution": "Some of these results are doubtful; see the notes after them.", "substrate": {"formula": "PbSe", "space_group": "Fm-3m", "lattice_lengths_A": [6.145, 6.145, 6.145], "face": "(100)", "cells_in_the_ending": 1, "outer_planes_before_relaxing": "PbSe, PbSe at 3.1 Å", "on_the_relaxed_bare_face": "each element's outermost atom lies at a depth of 0.0 Å for Se and 0.1 Å for Pb", "hse06_gap_eV": 0.15, "r2scan_rvv10_gap_without_spin_orbit_coupling_eV": 0.57, "spin_orbit_coupling_included": true, "bare_ionisation_energy_eV": 4.52, "bare_electron_affinity_eV": 4.36}, "film": {"formula": "Tb", "space_group": "P6_3/mmc", "lattice_lengths_A": [3.636, 3.636, 5.632], "face": "(0001)", "cells_in_the_ending": 1, "outer_planes_before_relaxing": "Tb, Tb at 2.8 Å", "note": "The lattice lengths are the unstrained crystal's, and the bare levels the strained film's.", "bare_work_function_eV": 3.37}, "fit": "5 cells of Tb(0001) on 3 of PbSe(100), with [1-100] along [001], in 56.6 Å² and 73 atoms; the film is strained by +1.4% and −2.4% in the plane and +0.5% along its normal", "values": {"electron_barrier_eV": 0.02, "hole_barrier_eV": 0.14, "work_of_separation_J_per_m2": 2.13, "shortest_distance_across_A": 2.85, "interface_dipole_eV": -1.01}, "standard_errors": {"electron_barrier_eV": 0.2, "hole_barrier_eV": 0.2, "interface_dipole_eV": 0.2}, "definitions": {"electron_barrier_eV": "The substrate's conduction edge less the Fermi level.", "hole_barrier_eV": "The Fermi level less the substrate's valence edge.", "work_of_separation_J_per_m2": "The energy to part the interface into two relaxed slabs, with the film still strained.", "shortest_distance_across_A": "The shortest distance between an atom of the substrate and one of the film.", "interface_dipole_eV": "How far joining raises the film's levels against the substrate's, from where a common vacuum level puts them.", "standard_errors": "Rough allowances for tied endings, a field in a slab, charge in r²SCAN's bands or a semimetal's gap on the k-mesh. They aren't statistical, and leave out the method's own error."}, "search": ["the learned potential PET-MAD, with D3's dispersion, relaxed 32 placings, and has a work of separation of 2.13 J/m² for this one", "PbSe ends, before relaxing and in one cell of its face, in PbSe, PbSe at 3.1 Å", "Tb ends, before relaxing and in one cell of its face, in Tb, Tb at 2.8 Å", "the potential has no spin, and was given Y in place of Tb"], "other_endings": [], "bonding": "shortest distance across 2.85 Å (Tb–Se, the film's atom first); contacts within 1.17 times their covalent radii and 0.7 Å of both atoms' shortest: Tb–Se 15.9 per nm² at 2.85–3.36 Å, Tb–Pb 10.6 per nm² at 3.33–3.56 Å", "structure": {"cell_A": [[4.345, 4.345, 0.0], [-8.69, 4.345, 0.0], [0.0, 0.0, 50.4]], "symbols": "Pb Se Pb Se Pb Se Pb Se Pb Se Pb Se Pb Se Pb Se Pb Se Pb Se Pb Se Pb Se Pb Se Pb Se Pb Se Pb Se Pb Se Pb Se Pb Se Pb Se Pb Se Pb Se Pb Se Pb Se Tb Tb Tb Tb Tb Tb Tb Tb Tb Tb Tb Tb Tb Tb Tb Tb Tb Tb Tb Tb Tb Tb Tb Tb Tb", "substrate_atoms": 48, "positions_from_the_learned_potential_A": [[-2.18, 6.52, 7.34], [-4.35, 4.34, 7.32], [-4.35, 4.34, 10.22], [-2.18, 6.51, 10.23], [-2.17, 6.52, 13.43], [-4.35, 4.35, 13.43], [-4.35, 4.35, 16.5], [-2.17, 6.52, 16.5], [-2.17, 6.52, 19.57], [-4.35, 4.35, 19.57], [-4.35, 4.35, 22.65], [-2.17, 6.52, 22.65], [-2.06, 6.53, 25.71], [-4.41, 4.36, 25.62], [-1.25, 6.48, 29.01], [-3.43, 4.16, 29.63], [2.17, 2.17, 7.34], [-4.35, 8.68, 7.32], [4.34, 4.34, 10.22], [2.17, 2.17, 10.23], [2.17, 2.17, 13.43], [0.0, 0.0, 13.43], [0.0, 0.0, 16.5], [2.17, 2.17, 16.5], [2.17, 2.17, 19.57], [0.0, 0.0, 19.57], [0.0, 0.0, 22.65], [2.17, 2.17, 22.65], [-6.45, 6.5, 25.67], [4.27, 4.34, 25.63], [-5.54, 6.45, 28.89], [-7.65, 4.49, 29.56], [-2.18, 2.17, 7.34], [-0.0, 4.34, 7.32], [-0.0, 4.34, 10.22], [-2.18, 2.17, 10.23], [-2.17, 2.17, 13.43], [0.0, 4.35, 13.43], [0.0, 4.35, 16.5], [-2.17, 2.17, 16.5], [-2.17, 2.17, 19.57], [0.0, 4.35, 19.57], [0.0, 4.35, 22.65], [-2.17, 2.17, 22.65], [-2.12, 2.14, 25.67], [-0.08, 4.34, 25.64], [-1.22, 2.2, 28.89], [1.25, 4.31, 29.55], [-2.25, 5.31, 43.08], [-0.26, 4.7, 40.33], [-2.26, 5.32, 37.46], [-0.19, 4.68, 34.58], [-2.23, 5.32, 31.93], [-4.86, 7.92, 43.08], [-2.86, 7.31, 40.33], [-4.86, 7.93, 37.46], [-2.88, 7.36, 34.58], [-4.97, 7.99, 31.72], [-5.73, 4.44, 43.08], [-3.73, 3.84, 40.33], [-5.73, 4.45, 37.46], [-3.74, 3.83, 34.62], [-5.67, 4.45, 31.64], [-3.12, 1.84, 43.08], [-1.13, 1.23, 40.33], [-3.13, 1.84, 37.46], [-1.14, 1.26, 34.57], [-3.14, 1.91, 31.65], [0.36, 2.71, 43.08], [-6.34, 6.44, 40.33], [0.35, 2.71, 37.46], [-6.32, 6.43, 34.57], [0.44, 2.59, 31.69]], "relaxed_positions_A": [[-2.18, 6.52, 7.34], [-4.35, 4.34, 7.32], [-4.35, 4.34, 10.22], [-2.18, 6.51, 10.23], [-2.17, 6.52, 13.43], [-4.35, 4.35, 13.43], [-4.35, 4.35, 16.5], [-2.17, 6.52, 16.5], [-2.17, 6.52, 19.57], [-4.35, 4.35, 19.57], [-4.35, 4.35, 22.65], [-2.17, 6.52, 22.65], [-2.19, 6.55, 25.62], [-4.43, 4.34, 25.65], [-1.18, 6.49, 28.92], [-3.37, 4.14, 29.61], [2.17, 2.17, 7.34], [-4.35, 8.68, 7.32], [4.34, 4.34, 10.22], [2.17, 2.17, 10.23], [2.17, 2.17, 13.43], [0.0, 0.0, 13.43], [0.0, 0.0, 16.5], [2.17, 2.17, 16.5], [2.17, 2.17, 19.57], [0.0, 0.0, 19.57], [0.0, 0.0, 22.65], [2.17, 2.17, 22.65], [-6.57, 6.53, 25.62], [4.26, 4.34, 25.65], [-5.46, 6.45, 28.79], [-7.57, 4.45, 29.52], [-2.18, 2.17, 7.34], [-0.0, 4.34, 7.32], [-0.0, 4.34, 10.22], [-2.18, 2.17, 10.23], [-2.17, 2.17, 13.43], [0.0, 4.35, 13.43], [0.0, 4.35, 16.5], [-2.17, 2.17, 16.5], [-2.17, 2.17, 19.57], [0.0, 4.35, 19.57], [0.0, 4.35, 22.65], [-2.17, 2.17, 22.65], [-2.23, 2.18, 25.61], [-0.07, 4.34, 25.66], [-1.15, 2.14, 28.81], [1.3, 4.29, 29.54], [-2.23, 5.32, 42.96], [-0.23, 4.72, 40.22], [-2.23, 5.33, 37.35], [-0.16, 4.7, 34.53], [-2.19, 5.34, 31.92], [-4.83, 7.93, 42.96], [-2.84, 7.32, 40.22], [-4.84, 7.94, 37.35], [-2.85, 7.4, 34.52], [-4.94, 8.02, 31.68], [-5.7, 4.46, 42.96], [-3.71, 3.85, 40.22], [-5.71, 4.46, 37.35], [-3.71, 3.84, 34.59], [-5.61, 4.45, 31.62], [-3.09, 1.85, 42.96], [-1.1, 1.24, 40.22], [-3.1, 1.85, 37.35], [-1.09, 1.27, 34.54], [-3.13, 1.92, 31.63], [0.38, 2.72, 42.96], [-6.32, 6.46, 40.22], [0.37, 2.72, 37.35], [-6.28, 6.46, 34.55], [0.48, 2.59, 31.69]], "largest_force_eV_per_A": 0.038}, "notes_on_the_results": {"warnings": ["Spin–orbit coupling may close or invert PbSe's gap, so its edges may be out by a few tenths of an eV.", "The Fermi level has reached r²SCAN's own valence band, whose carriers hold it back, so the barriers are less sure. The edges are read just behind the relaxed atoms.", "The joined cell has rearranged, moving an atom of Se in PbSe by 2.8 Å, and another search could end elsewhere.", "The comparison with measurements had no search of the whole zone, and took every spin–orbit shift from r²SCAN, so it doesn't test how the edges of PbSe are found here."]}, "run_times": ["structure search with the learned potential PET-MAD and D3 (73 atoms): 138 s on 16 vCPUs (AMD EPYC).", "r²SCAN+rVV10 potentials and edges of a bulk crystal in our DFT code (2 atoms): 4 s on 16 vCPUs (AMD EPYC).", "HSE06 band edges of a bulk crystal in our DFT code (2 atoms): 6 s on 16 vCPUs (AMD EPYC).", "r²SCAN+rVV10 relaxation of a slab in our DFT code, 3 runs (25 to 73 atoms): 34 to 377 s each on 16 vCPUs (AMD EPYC, Intel Xeon).", "r²SCAN+rVV10 single point of a slab in our DFT code, 3 runs (25 to 73 atoms): 31 to 274 s each on 16 vCPUs (Intel Xeon).", "HSE06 band edges of PbSe, at listed points and over the zone, in our DFT code (2 atoms): 9 s on 16 vCPUs (Intel Xeon).", "HSE06 band edges of PbSe over the zone, without and with spin–orbit coupling, each started from r²SCAN, in our DFT code (2 atoms): 41 s on 16 vCPUs (Intel Xeon)."]}